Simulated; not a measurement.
{"material": "amorphous Ge₂₄Si₁₀Te₆₆", "family": "chalcogenide glasses", "design": {"Ge": 24, "As": 0, "Sb": 0, "Si": 10, "Ga": 0, "chalcogens": {"Te": 100}}, "nominal_atomic_percent": {"Ge": 24, "Si": 10, "Te": 66.0}, "method": "One small cell of this glass, which a learned potential quenched from the melt. r²SCAN-D3 in the DFT code relaxed the atoms without spin, in a cell whose volume the potential had set, and HSE06 was run on the result. A gap lies between a cell's highest filled and lowest empty levels at Γ. The gap without tail states leaves about four orbitals per hundred atoms out of each band. The formation energy is from the elements' crystals, with no correction. The quench is many orders of magnitude faster than any real melt's, and the glass has no hydrogen or pores, so a deposited film may be denser or lighter. This composition may crystallise or unmix when it is really melted. In tests r²SCAN-D3 lowered the potential's resting cells by 20 to 75 meV/atom, so the potential's structures are approximate.", "check_against_measurements": "None of these values has been checked against measurements.", "atoms_in_the_cell": {"Ge": 19, "Si": 8, "Te": 52}, "shows_crystalline_order": false, "formation_energy_ev_per_atom": 0.047, "r2scan_gap_ev": 0.338, "r2scan_gap_without_tail_states_ev": 0.941, "hse06_gap_ev": 0.61, "hse06_gap_without_tail_states_ev": 1.301, "relaxation": {"converged": true, "steps": 21, "energy_change_ev": -2.351, "largest_force_left_ev_per_angstrom": 0.033}, "structure_from_the_learned_potential": {"cubic_cell_side_angstrom": 14.001, "positions_angstrom": {"Ge": [[8.014, 3.585, 2.79], [9.139, 13.755, 11.713], [1.027, 11.238, 6.984], [6.893, 0.526, 0.862], [5.177, 1.16, 5.353], [12.117, 3.15, 3.646], [11.371, 6.657, 4.419], [2.755, 3.248, 13.103], [1.329, 1.784, 5.25], [6.178, 6.546, 0.606], [12.385, 13.212, 2.265], [11.933, 2.498, 10.702], [7.272, 1.24, 8.478], [12.67, 13.983, 8.305], [13.403, 4.315, 7.46], [1.532, 12.862, 0.441], [1.162, 12.756, 10.454], [5.576, 6.118, 12.237], [4.947, 13.086, 6.697]], "Si": [[7.298, 7.72, 5.353], [0.595, 4.977, 10.857], [12.012, 10.856, 9.14], [13.925, 7.674, 7.904], [13.613, 9.742, 1.393], [7.403, 9.121, 12.258], [4.523, 0.92, 3.046], [13.694, 9.293, 9.567]], "Te": [[0.735, 10.42, 13.258], [12.081, 0.666, 4.449], [2.01, 10.368, 9.489], [5.559, 12.757, 2.281], [12.451, 3.546, 1.09], [6.602, 9.138, 0.657], [1.733, 5.769, 12.959], [9.339, 8.453, 4.142], [5.596, 10.033, 10.75], [7.743, 7.297, 7.793], [9.211, 1.288, 1.727], [1.276, 0.247, 8.23], [9.819, 9.66, 9.424], [3.878, 7.98, 11.547], [0.211, 4.336, 4.783], [2.942, 13.543, 12.234], [10.146, 12.119, 1.507], [12.395, 12.807, 10.801], [12.081, 11.842, 6.8], [7.906, 3.497, 9.708], [13.15, 8.281, 11.768], [2.086, 1.268, 2.63], [3.582, 2.974, 6.235], [7.949, 6.799, 11.356], [10.02, 4.31, 4.785], [5.645, 9.609, 4.91], [2.937, 12.159, 5.312], [13.296, 0.384, 0.122], [11.12, 9.445, 1.183], [11.367, 2.271, 7.974], [7.651, 1.692, 5.89], [5.461, 2.711, 1.484], [4.894, 3.731, 11.498], [8.526, 5.458, 0.963], [12.102, 5.208, 10.962], [1.668, 5.955, 8.722], [1.172, 2.53, 10.938], [3.16, 8.466, 2.65], [4.905, 0.207, 9.072], [0.454, 7.484, 2.137], [4.045, 5.916, 2.023], [9.425, 2.554, 11.933], [9.502, 10.518, 12.046], [0.108, 11.43, 3.175], [6.975, 11.412, 6.557], [8.931, 13.346, 9.052], [6.544, 13.831, 12.407], [6.072, 5.619, 4.65], [11.812, 6.289, 1.333], [11.738, 6.519, 7.349], [0.881, 8.728, 5.873], [6.173, 5.014, 7.467]]}}, "structure_relaxed_by_dft": {"cubic_cell_side_angstrom": 14.001, "positions_angstrom": {"Ge": [[7.72, 3.502, 3.07], [9.331, 13.803, 11.644], [1.295, 11.145, 7.035], [6.723, 0.691, 0.49], [5.05, 1.18, 5.141], [11.976, 3.311, 3.869], [11.023, 6.901, 4.411], [2.923, 3.173, 13.058], [1.177, 1.47, 5.156], [6.449, 6.689, 0.494], [11.954, 13.382, 2.234], [12.088, 2.539, 10.909], [7.291, 0.961, 8.263], [13.025, 0.094, 8.33], [13.675, 4.089, 7.828], [1.328, 13.17, 0.745], [1.359, 12.802, 10.539], [5.832, 5.99, 12.184], [4.767, 12.964, 6.122]], "Si": [[7.0, 7.36, 5.332], [0.914, 5.094, 11.082], [12.245, 10.876, 9.147], [13.955, 7.622, 8.14], [13.178, 9.859, 1.392], [7.744, 8.956, 11.919], [4.422, 1.122, 2.838], [13.829, 9.282, 9.803]], "Te": [[0.826, 10.505, 13.581], [11.739, 0.784, 4.476], [2.155, 10.326, 9.957], [5.278, 12.975, 1.847], [12.314, 3.795, 1.301], [7.062, 9.208, 0.336], [2.193, 5.879, 13.112], [8.729, 8.383, 3.924], [5.992, 9.801, 10.377], [7.823, 6.879, 7.62], [9.033, 1.382, 1.48], [1.664, 0.211, 8.281], [10.015, 9.787, 9.014], [4.149, 7.921, 11.663], [0.205, 4.076, 5.062], [2.83, 13.666, 12.49], [9.588, 12.442, 1.722], [12.584, 12.924, 10.79], [12.452, 11.941, 6.843], [7.963, 3.353, 9.194], [13.428, 8.392, 12.114], [1.971, 1.564, 2.498], [3.397, 2.761, 6.292], [8.252, 6.515, 11.351], [9.894, 4.459, 4.926], [5.161, 9.247, 5.667], [2.683, 12.054, 4.824], [13.04, 0.546, 0.179], [10.687, 9.766, 0.977], [11.516, 2.232, 8.122], [7.6, 1.262, 5.643], [5.374, 2.882, 1.282], [5.269, 3.534, 11.709], [8.483, 5.11, 1.031], [12.401, 5.202, 11.425], [1.866, 6.194, 8.945], [1.469, 2.706, 10.8], [3.921, 9.234, 3.12], [4.981, 13.581, 8.686], [13.918, 7.586, 2.106], [4.385, 6.669, 2.126], [9.37, 2.588, 11.526], [10.031, 10.022, 11.862], [13.44, 11.517, 3.276], [6.838, 11.451, 5.536], [8.995, 13.202, 9.018], [6.695, 13.627, 12.165], [5.369, 5.432, 4.915], [11.313, 6.412, 1.57], [11.924, 6.19, 7.678], [0.76, 8.665, 6.005], [5.709, 5.038, 7.747]]}}, "run_times": ["a learned potential's quench at 0.5 K/ps in LAMMPS, 4 melts to a run, 4 runs (400 atoms): 3,980 to 5,768 s each on 4 vCPUs (AMD EPYC, Intel Xeon).", "a learned potential's quench of 6 small cells in LAMMPS (80 atoms): 169 s on 4 vCPUs (AMD EPYC).", "r²SCAN-D3 relaxation, 6 runs (79 to 80 atoms): 92 to 521 s each on 16 vCPUs (AMD EPYC, Intel Xeon).", "r²SCAN-D3 single point, 6 runs (79 to 80 atoms): 9 to 27 s each on 16 vCPUs (AMD EPYC, Intel Xeon).", "HSE06 single point, 6 runs (79 to 80 atoms): 30 to 50 s each on 16 vCPUs (AMD EPYC, Intel Xeon)."]}